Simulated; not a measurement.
{"formula": "BaRhAl6", "space_group": "P4/mmm", "property": "Bader charges", "method": {"name": "r²SCAN, with Bader's analysis of the density", "program": "our DFT code", "known_error": "In our tests on over 100 crystals, our DFT code's and VASP's mean charges of an element differed by 0.01 e in the median, and by about 0.3 e at most, in perchlorates, where our DFT code's match a calculation with all the electrons."}, "notes": ["Sites are numbered by element in the order of the structure's list, and are given only where an element's atoms differ by 0.05 e or more.", "A Bader charge is not an oxidation state: in a salt it's usually smaller, and in an alloy it also counts how the atoms share the space.", "Our own script averages the atoms' charges, and gives any maximum of the density on a bond between two like atoms of a non-metal or metalloid to those atoms.", "Electrons between the atoms, as in an electride, count as an atom's unless the density has a maximum there."], "values": {"mean_charges_e": {"Ba": 1.07, "Rh": -3.66, "Al": 0.43}, "charges_of_unlike_sites_e": {"Al1": -0.81, "Al2": 1.05}, "mean_basin_volumes_Å3": {"Ba": 25.8, "Rh": 35.4, "Al": 17.1}}, "structure": {"cell": {"a": 4.369, "c": 8.578}, "sites": [["Ba", "1a", 0, 0, 0], ["Rh", "1b", 0, 0, 0.5], ["Al", "2h", 0.5, 0.5, 0.1554], ["Al", "4i", 0, 0.5, 0.3431]], "relaxed_in": "r²SCAN", "starting_structure": "a guess, made by putting other elements into a known structure and scaling its cell"}, "ground_state": {"method": "r²SCAN", "program": "our DFT code", "energy_above_hull_meV_per_atom": 82, "magnetic_order": "none"}, "run_times": {"this_property": ["Our DFT code, r²SCAN single point with Bader charges (8 atoms, 512 k-points): 10 s on 4 vCPUs (AMD EPYC)."]}}